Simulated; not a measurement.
{"formula": "Ba3CuPtO6", "space_group": "C2/c", "property": "magnetic ground state among collinear orders", "method": {"name": "r²SCAN", "program": "dft", "known_error": "On insulators without a U in our tests, it told rightly whether a magnet has a net moment or is an antiferromagnet in 124 of 135, missed measured ordered moments by 0.4 μB on average, and gave an order to 9 of 22 that really have none. Its competing phases and elements may have used one too. Put on one zero, their energies agreed within 0.13 meV per atom in nine of ten, but about one magnetic run in fifty ended in another state."}, "notes": ["The moments are spins alone, and a site's is that within a sphere whose radius is about 0.4 of its atom's shortest bond.", "A label such as O1 counts that element's sites, in the structure's order.", "The values with spin–orbit coupling rest on a further run, with no atom moved and the spins started along c. All the others leave it out."], "caution": "Some of these results are doubtful; see the notes after them.", "values": {"magnetic_order": "antiferromagnetic", "kind_of_order_is_decided_in_this_method": true, "net_moment_μB_per_formula_unit": 0.0, "site_moments_μB": {"Cu": [0.62, -0.62], "O1": [0.09, -0.09], "O3": [0.1, -0.1]}, "with_spin_orbit": {"sizes_of_spin_moments_μB": {"Cu": 0.62}}, "without_it_on_the_same_k_points": {"sizes_of_spin_moments_μB": {"Cu": 0.62}}, "list_of_orders": [{"order": "spins opposed in half of the Cu–Cu pairs at 5.33 Å and all at 5.90 Å", "energy_meV_per_magnetic_atom": -4.3}, {"order": "the ground state's order (spins opposed in all of the Cu–Cu pairs at 5.33 Å and all at 5.90 Å)", "energy_meV_per_magnetic_atom": -4.3}, {"order": "spins opposed in none of the Cu–Cu pairs at 5.33 Å and all at 5.90 Å", "energy_meV_per_magnetic_atom": -4.2}, {"order": "spins opposed in all of the Cu–Cu pairs at 5.33 Å and half at 5.90 Å", "energy_meV_per_magnetic_atom": -2.4}, {"order": "parallel spins", "energy_meV_per_magnetic_atom": 0}]}, "structure": {"cell": {"a": 9.676, "b": 10.235, "c": 6.987, "beta": 93.34}, "sites": [["Ba", "4e", 0, 0.1, 0.25], ["Ba", "8f", 0.1822, 0.4246, 0.3781], ["Cu", "4e", 0, 0.6967, 0.25], ["Pt", "4c", 0.25, 0.25, 0], ["O", "8f", 0.0586, 0.3301, 0.0255], ["O", "8f", 0.1495, 0.0791, 0.9257], ["O", "8f", 0.2041, 0.312, 0.7251]], "relaxed_in": "r²SCAN", "starting_structure": "a guess, made by putting other elements into another crystal's structure, and relaxing or resizing it with learned potentials"}, "ground_state": {"method": "r²SCAN", "program": "dft", "energy_above_hull_meV_per_atom": 0}, "notes_on_the_results": {"notes": ["By their coarse meshes of k-points, the list's energies can be several meV off.", "Spins are opposed in all of the Cu–Cu pairs at 5.33 Å and in all at 5.90 Å. The spins form alternating (001) layers, 3.5 Å apart.", "This is the lowest state found from 11 collinear starts. The list's distances and energies, per Cu, are from rougher runs with fewer k-points, on the structure relaxed from parallel spins. With the full k-points, and relaxed only where that promised a gain, this state lies 4.3 meV per Cu below parallel spins. Relaxing this order promised next to no gain, so its structure is the one to which the parallel start relaxed. The list leaves out further states, from −2.3 up.", "Without a U, the gap in r²SCAN of a compound with moments on an open d shell can be several times too narrow."]}}